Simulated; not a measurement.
{"material": "Pm-3m LaMg(100) on I4₁/amd ZrSiO₄(110)", "family": "metals on semiconductors and insulators", "design": {"substrate": "ZrSiO4", "film": "LaMg", "fit": 1}, "method": "One abrupt interface between two stoichiometric slabs in vacuum, at 0 K, with the film strained to the substrate. Indices are on the axes of each space group's standard setting. Each crystal was relaxed beforehand in r²SCAN+rVV10 in VASP. The learned potential PET-MAD ranked its faces and endings, and with D3 chose the arrangement, and but for magnetic metals and some other magnets set the film's thinning and inner displacements and each slab's far face, which DFT holds as they are. r²SCAN+rVV10 in our DFT code (PAW, 480 eV, dipole correction) relaxed up to 6 Å on each side of the interface, and the same atoms of each slab alone, for up to three pairs of endings. The values are those of the pair with the highest work of separation less the cost of its two cuts, which is the potential's less what the bare slabs gain in DFT. Band edges are those of the unstrained bulk crystals in HSE06, plus any spin–orbit shift from r²SCAN in VASP, lined up by the atoms' potentials in each slab's middle, and followed to the interface along any field there.", "check_against_measurements": {"summary": "The barriers were compared with published measurements on 249 pairs, whatever face was measured and with a pair's two barriers related by its measured gap, and were 0.45 eV off for electrons and 0.53 for holes (root mean square), with the largest misses on wide gaps. Their differences between two substrates under one metal beat predicting none, though for electrons only narrowly without the gaps of over 5 eV, but those between two metals on one substrate didn't: they were 0.44 eV off against 0.38, though 70% of those measured at 0.2 eV or more had the right sign. The works were compared with those of 62 pairs, mostly from liquid drops on ceramics or glass and then raised by 28% (the median by which the solid metals' calculated surface energies exceed their liquids' measured surface tensions), and were 0.76 J/m² too high on average, most of all on nitrides, SiC and diamond, and their differences were worse than predicting none (1.04 against 0.54 J/m²). The dipole is unchecked. Where two metals' barriers were calculated to differ by 0.65 eV or more, the measured difference was typically a third of that, so a ranking of metals is the calculation's, and may not hold in real contacts. The 25 electron barriers that were calculated at 0.6 eV or less, with 1.5 eV or more for holes, were 0.5 eV too low on average. About a fifth of the library was added after this comparison: most of its magnets, ordered alloys and semimetals, every crystal of over 24 atoms, and those with Pr, Nd or a noble gas. Eleven electron barriers with those metals, seven of them Cr's, were then 0.77 eV off, or 0.43 without Cr on BN, which was 2.2 eV too low. Three more were stopped unfinished.", "properties": {"electron barrier": {"bar": "missed, with an error in a change of substrate of 0.63 eV, against a bar of 0.40 and 1.31 for predicting no change", "least_change_taken_as_resolved": "0.65 eV"}, "hole barrier": {"bar": "missed, with an error in a change of substrate of 0.80 eV, against a bar of 0.40 and 1.71 for predicting no change", "least_change_taken_as_resolved": "0.8 eV"}}, "failed": {"a barrier's change between two metals on one substrate": "an error of 0.44 eV, against a bar of 0.40 and 0.38 for predicting no change", "work of separation": "an error in a change of 1.04 J/m², against a bar of 0.45 and 0.54 for predicting no change"}}, "known_limit": "Against measurements of liquid metals on crystals with a gap, this method's works of separation did worse than predicting no change. They are those of ideal, clean faces, and can be many times the measured ones, above all on diamond, SiC and nitrides.", "warnings": ["Nothing tests how far the two crystals would react in time, or whether this interface could be grown. Other faces, endings or oxygen contents can give very different values."], "substrate": {"formula": "ZrSiO4", "space_group": "I4_1/amd", "lattice_lengths_A": [6.605, 6.605, 5.99], "face": "(110)", "cells_in_the_ending": 1, "outer_planes_before_relaxing": "O₂, ZrSi at 0.9 Å, O₂ at 1.7 Å, O₂ at 2.3 Å", "on_the_relaxed_bare_face": "each element's outermost atom lies at a depth of 0.0 Å for O, 0.8 Å for Si and 1.0 Å for Zr", "hse06_gap_eV": 6.49, "r2scan_rvv10_gap_without_spin_orbit_coupling_eV": 5.27, "spin_orbit_coupling_included": true, "bare_ionisation_energy_eV": 9.26, "bare_electron_affinity_eV": 2.77}, "film": {"formula": "LaMg", "space_group": "Pm-3m", "lattice_lengths_A": [3.963, 3.963, 3.963], "face": "(100)", "cells_in_the_ending": 1, "outer_planes_before_relaxing": "La, Mg at 2.0 Å", "on_the_relaxed_bare_face": "each element's outermost atom lies at a depth of 0.0 Å for La and 1.8 Å for Mg", "note": "The lattice lengths are the unstrained crystal's, and the bare levels the strained film's.", "bare_work_function_eV": 2.52}, "fit": "7 cells of LaMg(100) on 4 of ZrSiO₄(110), with [011] along [1-1-1], in 111.9 Å² and 234 atoms; the film is strained by +4.0% and −2.1% in the plane and −1.5% along its normal", "values": {"electron_barrier_eV": 1.16, "hole_barrier_eV": 5.33, "work_of_separation_J_per_m2": 1.29, "shortest_distance_across_A": 2.32, "interface_dipole_eV": -1.42}, "standard_errors": {}, "definitions": {"electron_barrier_eV": "The substrate's conduction edge less the Fermi level.", "hole_barrier_eV": "The Fermi level less the substrate's valence edge.", "work_of_separation_J_per_m2": "The energy to part the interface into two relaxed slabs, with the film still strained.", "shortest_distance_across_A": "The shortest distance between an atom of the substrate and one of the film.", "interface_dipole_eV": "How far joining raises the film's levels against the substrate's, from where a common vacuum level puts them."}, "search": ["the learned potential PET-MAD, with D3's dispersion, relaxed 32 placings of 2 pairs of endings, and has a work of separation of 1.48 J/m² for this one", "ZrSiO₄ ends, before relaxing and in one cell of its face, in O₂, ZrSi at 0.9 Å, O₂ at 1.7 Å, O₂ at 2.3 Å", "LaMg ends, before relaxing and in one cell of its face, in La, Mg at 2.0 Å"], "other_endings": ["in the same DFT with LaMg ending in Mg, La at 2.0 Å, which ranks 0.29 J/m² behind: electron barrier 1.24 eV, hole barrier 5.25 eV, dipole −0.48 eV and work of separation 1.00 J/m², with a bare work function of 3.54 eV for LaMg and Mg–O nearest across (its joined cell's furthest atom, of Mg, moved 1.85 Å; less sure, for a rearranged joined cell and a slab that may have changed form)"], "bonding": "shortest distance across 2.32 Å (La–O, the film's atom first); contacts within 1.17 times their covalent radii and 0.7 Å of both atoms' shortest: La–O 10.7 per nm² at 2.32–2.90 Å, La–Si 1.8 per nm² at 3.15 Å, La–Zr 1.8 per nm² at 3.19–3.20 Å", "structure": {"cell_A": [[5.548, 0.0, 0.0], [1.835, 20.169, 0.0], [0.0, 0.0, 43.2]], "symbols": "O O Zr Si O O O O Zr Si O O O O Zr Si O O O O Zr Si O O O O Zr Si O O O O Zr Si O O O O Zr Si O O O O Zr Si O O O O Zr Si O O O O Zr Si O O O O Zr Si O O O O Zr Si O O O O Zr Si O O O O Zr Si O O O O Zr Si O O O O Zr Si O O O O Zr Si O O O O Zr Si O O O O Zr Si O O O O Zr Si O O O O Zr Si O O O O Zr Si O O O O Zr Si O O O O Zr Si O O O O Zr Si O O O O Zr Si O O O O Zr Si O O O O Zr Si O O O O Zr Si O O O O Zr Si O O O O Zr Si O O O O Zr Si O O Mg La Mg La Mg La Mg La Mg La Mg La Mg La Mg La Mg La Mg La Mg La Mg La Mg La Mg La Mg La Mg La Mg La Mg La Mg La Mg La Mg La", "substrate_atoms": 192, "positions_from_the_learned_potential_A": [[4.2, 1.09, 6.63], [4.6, 3.94, 6.62], [6.0, 5.04, 7.66], [4.39, 2.52, 7.42], [3.04, 2.24, 8.36], [5.73, 2.82, 8.38], [1.32, 0.42, 9.06], [1.9, 4.63, 9.07], [1.62, 2.52, 9.89], [3.23, 5.04, 9.92], [5.41, 1.36, 10.78], [3.37, 3.68, 10.78], [0.6, 3.68, 11.38], [2.64, 1.36, 11.37], [4.39, 2.52, 12.24], [0.46, 5.04, 12.24], [4.7, 4.6, 13.1], [4.08, 0.44, 13.1], [2.92, 2.96, 13.72], [0.31, 2.08, 13.72], [3.23, 5.04, 14.58], [1.62, 2.52, 14.58], [1.47, 3.89, 15.44], [1.76, 1.15, 15.44], [4.54, 1.15, 16.05], [4.24, 3.89, 16.05], [2.77, 0.0, 16.91], [4.39, 2.52, 16.91], [3.09, 2.08, 17.77], [5.7, 2.96, 17.77], [1.3, 0.44, 18.39], [1.93, 4.6, 18.39], [1.62, 2.52, 19.25], [3.23, 5.04, 19.25], [5.4, 1.35, 20.16], [3.37, 3.7, 20.16], [0.59, 3.68, 20.79], [2.64, 1.38, 20.74], [4.38, 2.53, 21.59], [6.0, 5.04, 21.65], [4.72, 4.61, 22.56], [3.99, 0.47, 22.53], [2.93, 2.91, 23.15], [0.28, 2.1, 23.13], [7.37, 20.15, 23.78], [1.6, 2.45, 24.0], [1.62, 3.78, 24.97], [1.67, 1.09, 24.92], [1.88, 6.14, 6.63], [2.28, 8.98, 6.62], [3.69, 10.08, 7.66], [2.08, 7.56, 7.42], [0.72, 7.28, 8.36], [3.42, 7.86, 8.38], [4.55, 5.46, 9.06], [5.14, 9.67, 9.07], [4.85, 7.56, 9.89], [6.46, 10.09, 9.92], [3.1, 6.4, 10.78], [1.06, 8.72, 10.78], [3.83, 8.72, 11.38], [5.87, 6.41, 11.37], [2.08, 7.56, 12.24], [3.69, 10.08, 12.24], [2.39, 9.65, 13.1], [1.76, 5.48, 13.1], [6.15, 8.0, 13.72], [3.55, 7.12, 13.72], [0.92, 10.08, 14.58], [4.85, 7.56, 14.58], [4.7, 8.93, 15.44], [5.0, 6.2, 15.44], [2.22, 6.2, 16.05], [1.93, 8.93, 16.05], [6.01, 5.04, 16.91], [2.08, 7.56, 16.91], [0.77, 7.12, 17.77], [3.38, 8.0, 17.77], [4.54, 5.48, 18.39], [5.16, 9.65, 18.39], [4.85, 7.56, 19.25], [0.92, 10.08, 19.25], [3.09, 6.39, 20.15], [1.06, 8.73, 20.16], [3.83, 8.71, 20.73], [5.86, 6.41, 20.79], [2.08, 7.55, 21.58], [3.7, 10.08, 21.57], [2.47, 9.61, 22.51], [1.73, 5.48, 22.56], [6.18, 7.98, 23.13], [3.53, 7.18, 23.14], [3.22, 5.05, 23.95], [4.84, 7.64, 23.99], [4.76, 9.02, 24.89], [4.81, 6.33, 24.98], [5.11, 11.18, 6.63], [5.52, 14.02, 6.62], [6.92, 15.12, 7.66], [5.31, 12.6, 7.42], [3.96, 12.32, 8.36], [6.65, 12.9, 8.38], [2.24, 10.5, 9.06], [2.82, 14.71, 9.07], [2.53, 12.61, 9.89], [4.15, 15.13, 9.92], [6.33, 11.45, 10.78], [4.29, 13.76, 10.78], [1.52, 13.76, 11.38], [3.55, 11.45, 11.37], [5.31, 12.61, 12.24], [1.38, 15.13, 12.24], [5.62, 14.69, 13.1], [5.0, 10.52, 13.1], [3.84, 13.04, 13.72], [1.23, 12.17, 13.72], [4.15, 15.13, 14.58], [2.53, 12.61, 14.58], [2.39, 13.97, 15.44], [2.68, 11.24, 15.44], [5.45, 11.24, 16.05], [5.16, 13.97, 16.05], [3.69, 10.08, 16.91], [5.31, 12.61, 16.91], [4.0, 12.17, 17.77], [6.61, 13.04, 17.77], [2.22, 10.52, 18.39], [2.85, 14.69, 18.39], [2.53, 12.61, 19.25], [4.15, 15.13, 19.25], [6.31, 11.45, 20.13], [4.28, 13.77, 20.15], [1.51, 13.77, 20.74], [3.53, 11.45, 20.75], [5.3, 12.61, 21.57], [1.38, 15.12, 21.6], [5.63, 14.67, 22.48], [5.0, 10.52, 22.44], [3.9, 12.94, 23.2], [1.27, 12.18, 23.0], [0.94, 10.09, 23.78], [2.49, 12.6, 24.0], [2.46, 14.03, 24.79], [2.28, 11.34, 25.03], [2.8, 16.22, 6.63], [3.2, 19.06, 6.62], [4.61, 20.17, 7.66], [2.99, 17.65, 7.42], [1.64, 17.36, 8.36], [4.34, 17.94, 8.38], [5.47, 15.54, 9.06], [6.05, 19.75, 9.07], [5.77, 17.65, 9.89], [5.55, 0.0, 9.92], [4.01, 16.49, 10.78], [1.97, 18.81, 10.78], [4.75, 18.8, 11.38], [6.79, 16.49, 11.37], [2.99, 17.65, 12.24], [2.77, 0.0, 12.24], [3.3, 19.73, 13.1], [2.68, 15.56, 13.1], [7.07, 18.09, 13.72], [4.46, 17.21, 13.72], [0.0, 0.0, 14.58], [5.77, 17.65, 14.58], [5.62, 19.02, 15.44], [5.91, 16.28, 15.44], [3.14, 16.28, 16.05], [2.85, 19.02, 16.05], [6.92, 15.13, 16.91], [2.99, 17.65, 16.91], [1.69, 17.21, 17.77], [4.3, 18.09, 17.77], [5.45, 15.56, 18.39], [6.08, 19.73, 18.39], [5.77, 17.65, 19.25], [0.0, 0.0, 19.25], [4.02, 16.48, 20.14], [1.99, 18.81, 20.13], [4.77, 18.8, 20.75], [6.79, 16.49, 20.74], [3.01, 17.64, 21.57], [2.76, 0.0, 21.58], [3.31, 19.73, 22.44], [2.67, 15.58, 22.48], [7.05, 18.07, 23.0], [4.43, 17.31, 23.18], [4.15, 15.12, 23.87], [5.82, 17.64, 23.99], [6.03, 18.88, 25.05], [5.85, 16.21, 24.79], [2.92, 10.86, 36.58], [5.69, 10.86, 34.63], [2.91, 10.86, 32.68], [5.74, 10.8, 30.75], [2.98, 10.8, 28.87], [5.81, 10.69, 26.83], [5.56, 13.74, 36.58], [2.78, 13.74, 34.63], [5.55, 13.74, 32.68], [2.84, 13.77, 30.74], [5.63, 13.6, 28.86], [2.84, 13.83, 27.09], [5.29, 19.5, 36.58], [2.51, 19.5, 34.63], [5.28, 19.51, 32.68], [2.46, 19.55, 30.77], [5.2, 19.55, 28.91], [2.36, 19.67, 26.87], [2.65, 16.62, 36.58], [5.42, 16.62, 34.63], [2.64, 16.62, 32.68], [5.36, 16.57, 30.76], [2.58, 16.77, 28.88], [5.37, 16.59, 27.06], [3.19, 5.09, 36.58], [5.96, 5.1, 34.63], [3.18, 5.1, 32.68], [5.96, 5.1, 30.77], [3.19, 5.09, 28.74], [5.98, 5.05, 26.62], [0.55, 2.21, 36.58], [3.32, 2.22, 34.63], [0.54, 2.22, 32.68], [3.28, 2.27, 30.76], [0.47, 2.26, 28.81], [3.16, 2.23, 26.7], [5.83, 7.97, 36.58], [3.05, 7.98, 34.63], [5.82, 7.98, 32.68], [3.09, 7.92, 30.74], [5.91, 7.92, 28.77], [3.23, 7.92, 26.65]], "relaxed_positions_A": [[4.2, 1.09, 6.63], [4.6, 3.94, 6.62], [6.0, 5.04, 7.66], [4.39, 2.52, 7.42], [3.04, 2.24, 8.36], [5.73, 2.82, 8.38], [1.32, 0.42, 9.06], [1.9, 4.63, 9.07], [1.62, 2.52, 9.89], [3.23, 5.04, 9.92], [5.41, 1.36, 10.78], [3.37, 3.68, 10.78], [0.6, 3.68, 11.38], [2.64, 1.36, 11.37], [4.39, 2.52, 12.24], [0.46, 5.04, 12.24], [4.7, 4.6, 13.1], [4.08, 0.44, 13.1], [2.92, 2.96, 13.72], [0.31, 2.08, 13.72], [3.23, 5.04, 14.58], [1.62, 2.52, 14.58], [1.47, 3.89, 15.44], [1.76, 1.15, 15.44], [4.54, 1.15, 16.05], [4.24, 3.89, 16.05], [2.77, 0.0, 16.91], [4.39, 2.52, 16.91], [3.09, 2.08, 17.77], [5.7, 2.96, 17.77], [1.3, 0.44, 18.39], [1.93, 4.6, 18.39], [1.62, 2.52, 19.25], [3.23, 5.04, 19.25], [5.4, 1.36, 20.13], [3.38, 3.68, 20.12], [0.6, 3.68, 20.75], [2.63, 1.37, 20.7], [4.37, 2.53, 21.61], [6.0, 5.04, 21.62], [4.72, 4.6, 22.51], [4.0, 0.47, 22.49], [2.91, 2.92, 23.1], [0.28, 2.1, 23.11], [7.39, 20.15, 23.8], [1.61, 2.46, 23.98], [1.62, 3.79, 24.94], [1.73, 1.09, 24.87], [1.88, 6.14, 6.63], [2.28, 8.98, 6.62], [3.69, 10.08, 7.66], [2.08, 7.56, 7.42], [0.72, 7.28, 8.36], [3.42, 7.86, 8.38], [4.55, 5.46, 9.06], [5.14, 9.67, 9.07], [4.85, 7.56, 9.89], [6.46, 10.09, 9.92], [3.1, 6.4, 10.78], [1.06, 8.72, 10.78], [3.83, 8.72, 11.38], [5.87, 6.41, 11.37], [2.08, 7.56, 12.24], [3.69, 10.08, 12.24], [2.39, 9.65, 13.1], [1.76, 5.48, 13.1], [6.15, 8.0, 13.72], [3.55, 7.12, 13.72], [0.92, 10.08, 14.58], [4.85, 7.56, 14.58], [4.7, 8.93, 15.44], [5.0, 6.2, 15.44], [2.22, 6.2, 16.05], [1.93, 8.93, 16.05], [6.01, 5.04, 16.91], [2.08, 7.56, 16.91], [0.77, 7.12, 17.77], [3.38, 8.0, 17.77], [4.54, 5.48, 18.39], [5.16, 9.65, 18.39], [4.85, 7.56, 19.25], [0.92, 10.08, 19.25], [3.09, 6.4, 20.12], [1.06, 8.72, 20.13], [3.84, 8.72, 20.7], [5.86, 6.41, 20.75], [2.09, 7.55, 21.61], [3.7, 10.08, 21.56], [2.46, 9.62, 22.49], [1.74, 5.48, 22.51], [6.18, 7.99, 23.11], [3.55, 7.17, 23.09], [3.23, 5.04, 23.98], [4.85, 7.63, 23.98], [4.72, 9.01, 24.86], [4.83, 6.3, 24.94], [5.11, 11.18, 6.63], [5.52, 14.02, 6.62], [6.92, 15.12, 7.66], [5.31, 12.6, 7.42], [3.96, 12.32, 8.36], [6.65, 12.9, 8.38], [2.24, 10.5, 9.06], [2.82, 14.71, 9.07], [2.53, 12.61, 9.89], [4.15, 15.13, 9.92], [6.33, 11.45, 10.78], [4.29, 13.76, 10.78], [1.52, 13.76, 11.38], [3.55, 11.45, 11.37], [5.31, 12.61, 12.24], [1.38, 15.13, 12.24], [5.62, 14.69, 13.1], [5.0, 10.52, 13.1], [3.84, 13.04, 13.72], [1.23, 12.17, 13.72], [4.15, 15.13, 14.58], [2.53, 12.61, 14.58], [2.39, 13.97, 15.44], [2.68, 11.24, 15.44], [5.45, 11.24, 16.05], [5.16, 13.97, 16.05], [3.69, 10.08, 16.91], [5.31, 12.61, 16.91], [4.0, 12.17, 17.77], [6.61, 13.04, 17.77], [2.22, 10.52, 18.39], [2.85, 14.69, 18.39], [2.53, 12.61, 19.25], [4.15, 15.13, 19.25], [6.31, 11.46, 20.1], [4.29, 13.76, 20.11], [1.53, 13.77, 20.71], [3.52, 11.45, 20.71], [5.3, 12.61, 21.57], [1.38, 15.13, 21.57], [5.63, 14.67, 22.44], [5.0, 10.54, 22.41], [3.89, 12.95, 23.14], [1.25, 12.19, 22.99], [0.91, 10.1, 23.81], [2.5, 12.61, 23.96], [2.46, 14.05, 24.74], [2.35, 11.36, 25.0], [2.8, 16.22, 6.63], [3.2, 19.06, 6.62], [4.61, 20.17, 7.66], [2.99, 17.65, 7.42], [1.64, 17.36, 8.36], [4.34, 17.94, 8.38], [5.47, 15.54, 9.06], [6.05, 19.75, 9.07], [5.77, 17.65, 9.89], [5.55, 0.0, 9.92], [4.01, 16.49, 10.78], [1.97, 18.81, 10.78], [4.75, 18.8, 11.38], [6.79, 16.49, 11.37], [2.99, 17.65, 12.24], [2.77, 0.0, 12.24], [3.3, 19.73, 13.1], [2.68, 15.56, 13.1], [7.07, 18.09, 13.72], [4.46, 17.21, 13.72], [0.0, 0.0, 14.58], [5.77, 17.65, 14.58], [5.62, 19.02, 15.44], [5.91, 16.28, 15.44], [3.14, 16.28, 16.05], [2.85, 19.02, 16.05], [6.92, 15.13, 16.91], [2.99, 17.65, 16.91], [1.69, 17.21, 17.77], [4.3, 18.09, 17.77], [5.45, 15.56, 18.39], [6.08, 19.73, 18.39], [5.77, 17.65, 19.25], [0.0, 0.0, 19.25], [4.01, 16.49, 20.11], [1.99, 18.8, 20.1], [4.78, 18.81, 20.71], [6.77, 16.49, 20.7], [3.0, 17.65, 21.57], [2.77, 0.0, 21.56], [3.31, 19.71, 22.41], [2.68, 15.58, 22.44], [7.05, 18.06, 22.99], [4.42, 17.3, 23.13], [4.15, 15.12, 23.86], [5.8, 17.64, 23.96], [5.96, 18.88, 25.01], [5.83, 16.2, 24.74], [2.93, 10.84, 36.6], [5.7, 10.84, 34.65], [2.93, 10.84, 32.69], [5.73, 10.81, 30.73], [2.98, 10.79, 28.91], [5.81, 10.66, 26.88], [5.57, 13.72, 36.6], [2.79, 13.72, 34.65], [5.57, 13.72, 32.69], [2.76, 13.77, 30.74], [5.54, 13.62, 28.87], [2.72, 13.75, 27.03], [5.3, 19.48, 36.6], [2.53, 19.48, 34.65], [5.3, 19.49, 32.69], [2.49, 19.52, 30.74], [5.24, 19.54, 28.92], [2.42, 19.66, 26.9], [2.66, 16.6, 36.6], [5.43, 16.6, 34.65], [2.66, 16.61, 32.69], [5.46, 16.55, 30.75], [2.69, 16.71, 28.88], [5.5, 16.6, 27.02], [3.2, 5.07, 36.6], [5.97, 5.08, 34.65], [3.2, 5.08, 32.69], [5.98, 5.08, 30.76], [3.21, 5.08, 28.79], [5.99, 5.05, 26.65], [0.56, 2.19, 36.6], [3.33, 2.2, 34.65], [0.56, 2.2, 32.69], [3.29, 2.25, 30.76], [0.49, 2.26, 28.83], [3.13, 2.23, 26.73], [5.84, 7.96, 36.6], [3.06, 7.96, 34.65], [5.84, 7.96, 32.69], [3.1, 7.92, 30.76], [5.92, 7.89, 28.81], [3.3, 7.89, 26.7]], "largest_force_eV_per_A": 0.046}, "run_times": ["structure search with the learned potential PET-MAD and D3 (234 atoms): 1,093 s on 16 vCPUs (AMD EPYC).", "r²SCAN+rVV10 potentials and edges of a bulk crystal in our DFT code (12 atoms): 5 s on 16 vCPUs (AMD EPYC).", "HSE06 band edges of a bulk crystal in our DFT code (12 atoms): 9 s on 16 vCPUs (AMD EPYC).", "r²SCAN+rVV10 relaxation of a slab in our DFT code, 3 runs (192 to 234 atoms): 439 to 3,068 s each on 16 vCPUs (Intel Xeon).", "r²SCAN+rVV10 single point of a slab in our DFT code, 2 runs (234 atoms): 239 to 288 s each on 60 vCPUs (Intel Xeon).", "r²SCAN+rVV10 single point of a slab in our DFT code (192 atoms): 511 s on 16 vCPUs (Intel Xeon).", "r²SCAN+rVV10 relaxation of a slab in our DFT code, 2 runs (42 atoms): 162 to 219 s each on 16 vCPUs (Intel Xeon).", "r²SCAN+rVV10 single point of a slab in our DFT code, 2 runs (42 atoms): 190 to 300 s each on 16 vCPUs (Intel Xeon)."]}